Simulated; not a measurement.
{"title": "Diffusion of Re through hexagonal VN, as an interstitial", "series": ["Guests in hexagonal VN, between the sites", "Re in conducting nitrides, between the sites"], "method": "Plane-wave PAW DFT in our DFT code, in a neutral periodic cell of the ideal crystal, of fixed size, at 0 K, with no zero-point energy or spin–orbit coupling. The learned potential PET-OMat-S 1.0 proposed starting structures, and gives none of the values. r²SCAN relaxed them with quicker settings: a 2×2×2 k-mesh, a smearing of 0.2 eV, coarser grids, larger cores for a host's late metals, and plane waves that fade out around 390 eV. r²SCAN's energies are single points at those structures, on a 6×6×6 mesh (interpolated from a coarser one) with that cutoff at 510 eV and a search for lower electronic and magnetic states, and are extrapolated from a smearing of 0.1 eV to none. PBEsol, RPBE and optB86b-vdW gave single points on the coarse mesh, with spin only where r²SCAN has moments and with those structures stretched to each one's own lattice, and take r²SCAN's correction for the mesh.", "search": "The potential found 26 forms and tried 137 paths between them. r²SCAN then made 35 relaxations, screened the saddles that could matter by single points, and made 26 climbing-image elastic bands, from bent starts. No saddle's vibrations were calculated. The search lets the guest push out a host atom that stays near, but adds no other defect to the ideal crystal. This is diffusion through the perfect lattice, while in a real film grain boundaries are often much faster.", "definitions": "The migration barrier is the highest saddle of the lowest path found on which the guest can travel without end, over the defect's lowest form. The highest saddle over the guest's own element is the solution energy plus the barrier. The guest comes from hexagonal close-packed Re. A relaxation volume is by how much the defect would swell the crystal at a fixed shape (which the bulk modulus also assumes), and directions are on the conventional cell's three axes.", "known_errors": "Interstitials' barriers in compounds haven't been checked against measurements. In tests, a final mesh 1.6 times as dense moved 9 barriers by 0.01 eV on average (0.4% of their size, and 0.03 eV at most), and 21 vacancies' formation energies by 0.03 eV on average (1.4% of their size, and 0.13 eV at most). Cells of twice the size moved 14 barriers by 0.09 eV on average (3.0% of their size, and 0.39 eV at most), and 12 vacancies' formation energies by 0.07 eV on average (2.3% of their size, and 0.29 eV at most). VASP in our DFT code's place moved 7 barriers by 0.01 eV on average (0.3% of their size, and 0.02 eV at most), and 4 vacancies' formation energies by 0.01 eV on average (0.3% of their size, and 0.02 eV at most). The search can miss a lower path or form. Of 53 routes that a test searched again, twice as hard and with other potentials, 4 ended with a saddle or a resting form over 0.1 eV lower, and 2 with one that much higher, by up to 23% of the barrier. ", "doubts": ["Some of these results are doubtful; see the notes after them."], "host": {"name": "hexagonal VN", "structure": "WC type", "space_group": "P-6m2 (187)", "r²SCAN lattice constants, Å": [2.728, 2.728, 2.633], "r²SCAN bulk modulus, GPa": 359, "supercell": "128 sites, at least 10.53 Å from their images", "formation energy, eV per atom": {"r²SCAN": -1.35, "PBEsol": -1.38, "RPBE": -0.97, "optB86b-vdW": -1.37}, "r²SCAN mean Bader charges, e": {"V": 1.49, "N": -1.49}, "r²SCAN chemical potentials, in eV from the pure elements'": {"V-rich": {"V": 0.0, "N": -2.71}, "N-rich": {"V": -2.71, "N": 0.0}}}, "values": {"migration barrier, eV": {"r²SCAN": 2.36, "PBEsol": 2.68, "RPBE": 2.27, "optB86b-vdW": 2.48}, "solution energy, eV": {"r²SCAN": 11.73, "PBEsol": 11.61, "RPBE": 11.03, "optB86b-vdW": 11.36}, "highest saddle over the guest's own element, eV": {"r²SCAN": 14.09, "PBEsol": 14.29, "RPBE": 13.3, "optB86b-vdW": 13.84}}, "rates": {"about": "Each is log₁₀ of a rate in s⁻¹, as ν exp(−E/kT) with that functional's energy. ν is 4.3 THz, the frequency in a sine-shaped well of the limiting hop's r²SCAN height, length and mass. That leaves out the entropy and the number of equivalent hops, which can add two or more decades, and an error of 0.1 eV is 0.75 decades at 400 °C.", "one interstitial's passages over the highest saddle": {"100 °C": {"r²SCAN": -19.2, "PBEsol": -23.5, "RPBE": -18.1, "optB86b-vdW": -20.9}, "400 °C": {"r²SCAN": -5.0, "PBEsol": -7.4, "RPBE": -4.4, "optB86b-vdW": -6.0}, "800 °C": {"r²SCAN": 1.6, "PBEsol": 0.1, "RPBE": 2.0, "optB86b-vdW": 1.0}}}, "the lowest form, in r²SCAN": {"form": "The guest is on a site of V, 0.04 Å from its centre. An atom of V (2.9 Å from the guest) lies off the sites, 1.67 Å from an atom of N.", "guest's nearest atoms' distances, Å": {"N": [2.04, 2.08, 2.08, 2.09, 2.09, 2.1]}, "guest's Bader charge, e": 1.33, "guest's Bader volume, Å³": 12.0, "guest's moment, μB": 0.0, "relaxation volume, Å³": 21.8, "atoms around the guest (x y z from it, Å)": "N 0.00 1.14 1.69; N 1.38 -0.79 -1.34; N -1.38 -0.79 -1.34; N 1.40 -0.85 1.29; N -1.40 -0.85 1.29; N 0.00 1.62 -1.34; V 0.00 0.01 -2.67; V -1.37 -2.37 -0.03; V 1.37 -2.37 -0.03; V -2.75 -0.02 -0.03; V 2.75 -0.02 -0.03; V 0.00 -0.22 2.76; V 0.00 2.71 1.08; V -1.66 2.46 -0.19; V 1.66 2.46 -0.19; N 0.00 -3.17 1.28; N 0.00 -3.15 -1.35; N -2.78 1.57 1.29; N 2.78 1.57 1.29; N 2.80 1.52 -1.43; N -2.80 1.52 -1.43"}, "the highest saddle, in r²SCAN": {"on a hop in which": "an atom of V moves 1.63 Å and the guest moves 1.23 Å", "guest's nearest atoms' distances, Å": {"N": [1.84, 1.86], "V": [2.1, 2.14]}, "guest's Bader charge, e": 0.72, "guest's Bader volume, Å³": 12.4, "guest's moment, μB": 0.0, "relaxation volume, Å³": 25.3, "atoms around the guest (x y z from it, Å)": "N 0.84 0.25 1.61; N 0.83 0.23 -1.66; V 0.71 -1.98 -0.05; V -1.49 1.53 -0.15; V 2.21 1.01 -0.04; N -2.08 0.11 1.28; N -2.08 0.07 -1.41; V -2.08 -1.52 -0.04; N -0.71 -2.32 1.34; N -0.71 -2.32 -1.41; V -0.68 0.96 2.61; V -0.67 0.95 -2.70; N -0.70 2.62 1.33; V 0.69 -1.44 2.62; N -0.65 2.63 -1.46; V 0.70 -1.44 -2.70; N 2.08 -2.23 1.33; N 2.09 -2.24 -1.41; V 0.70 3.31 -0.04"}, "path": {"about": "Energies here are r²SCAN's with the quicker settings, over form A, which is the lowest with the final ones. These hops can be repeated without end, and each round advances the guest by 2.73 Å along [1 1 0] on average.", "forms": {"A": {"energy, eV": 0.0, "form": "The guest is on a site of V, 0.04 Å from its centre. An atom of V (2.9 Å from the guest) lies off the sites, 1.67 Å from an atom of N."}, "B": {"energy, eV": 0.27, "form": "The guest is on a site of V, 0.01 Å from its centre. Empty or shared site: V (5.4 Å from the guest). An atom of V (4.4 Å from the guest) lies off the sites, 1.74 Å from an atom of N. An atom of V (6.0 Å from the guest) lies off the sites, 1.86 Å from an atom of N."}, "C": {"energy, eV": 0.29, "form": "The guest is on a site of V, 0.02 Å from its centre. An atom of V (3.1 Å from the guest) lies off the sites, 2.01 Å from an atom of V."}, "D": {"energy, eV": 0.19, "form": "The guest is on a site of V, 0.03 Å from its centre. An atom of V (3.2 Å from the guest) lies off the sites, 2.0 Å from an atom of V."}, "E": {"energy, eV": 0.69, "form": "The guest is on a site of V, 0.11 Å from its centre. Empty or shared site: V (2.8 Å from the guest). An atom of V (2.5 Å from the guest) lies off the sites, 1.74 Å from an atom of N. An atom of V (3.1 Å from the guest) lies off the sites, 1.85 Å from an atom of N."}, "F": {"energy, eV": 2.26, "form": "The guest lies off the sites, 1.32 Å from the nearest. Empty or shared site: V (1.3 Å from the guest). An atom of V (2.1 Å from the guest) lies off the sites, 1.89 Å from an atom of N."}}, "hops": [{"from": "A", "to": "B", "in which": "an atom of V moves 1.64 Å", "top, eV": 0.66}, {"from": "B", "to": "C", "in which": "an atom of V moves 1.33 Å and an atom of V moves 1.21 Å", "top, eV": 0.57}, {"from": "C", "to": "B", "in which": "an atom of V moves 1.33 Å and an atom of V moves 1.21 Å", "top, eV": 0.57}, {"from": "B", "to": "A", "in which": "an atom of V moves 1.64 Å", "top, eV": 0.66}, {"from": "A", "to": "D", "in which": "an atom of V moves 1.19 Å", "top, eV": 0.65}, {"from": "D", "to": "E", "in which": "an atom of V moves 1.4 Å and an atom of V moves 1.26 Å", "top, eV": 0.72}, {"from": "E", "to": "F", "in which": "an atom of V moves 1.63 Å and the guest moves 1.23 Å", "top, eV": 2.28}, {"from": "F", "to": "E", "in which": "an atom of V moves 1.63 Å and the guest moves 1.23 Å", "top, eV": 2.28}, {"from": "E", "to": "D", "in which": "an atom of V moves 1.4 Å and an atom of V moves 1.26 Å", "top, eV": 0.72}, {"from": "D", "to": "A", "in which": "an atom of V moves 1.19 Å", "top, eV": 0.65}]}, "notes_on_the_results": {"doubts": ["The search stopped with hops still untried that might give a lower path."]}, "run_times": ["r²SCAN relaxation of the perfect supercell, in our DFT code (128 atoms): 50 s on 16 vCPUs (AMD EPYC).", "r²SCAN single points at the full cutoff, on the fine mesh with a search for lower electronic states, and on the coarse mesh, in our DFT code (128 atoms): 379 s on 32 vCPUs (AMD EPYC).", "single points in PBEsol, RPBE, optB86b-vdW, in our DFT code (128 atoms): 97 s on 8 vCPUs (AMD EPYC).", "relaxations of a reference crystal or molecule in each functional, in our DFT code, 8 runs (1 to 2 atoms): 7 to 26 s each on 8 vCPUs (AMD EPYC).", "a search for forms and paths with the learned potential PET-OMat-S 1.0, which only proposes structures (129 atoms): 2,155 s on 8 vCPUs (Intel Xeon).", "a stretch of the search for the lowest path, which is many r²SCAN relaxations and elastic bands, in our DFT code (129 atoms): 1,169 s on one H100.", "r²SCAN single points at the full cutoff, on the fine mesh with a search for lower electronic states, and on the coarse mesh, in our DFT code, 3 runs (129 atoms): 44 to 57 s each on one H100.", "single points in PBEsol, RPBE, optB86b-vdW, in our DFT code (129 atoms): 29 s on one H100."]}